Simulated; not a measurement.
{"formula": "Cs2Gd7SiCl18", "space_group": "R-3", "property": "Bader charges", "method": {"name": "r²SCAN+rVV10, with Bader's analysis of the density", "program": "our DFT code", "known_error": "In our tests on over 100 crystals, our DFT code's and VASP's mean charges of an element differed by 0.01 e in the median, and by about 0.3 e at most, in perchlorates, where our DFT code's match a calculation with all the electrons."}, "notes": ["Sites are numbered by element in the order of the structure's list, and are given only where an element's atoms differ by 0.05 e or more.", "A range is over the atoms of one site, which the magnetic order or its distortion makes unlike.", "A Bader charge is not an oxidation state: in a salt it's usually smaller, and in an alloy it also counts how the atoms share the space.", "Our own script averages the atoms' charges, and gives any maximum of the density on a bond between two like atoms of a non-metal or metalloid to those atoms.", "The remaining notes are on the crystal's structure and ground state.", "r²SCAN+rVV10 can choose the wrong magnetic order, or give one to a crystal that really has none."], "caution": "The crystal's structure or ground state is in some doubt; see the notes after the results.", "structure": {"cell": {"a": 10.009, "c": 28.062}, "sites": [["Cs", "6c", 0, 0, 0.279], ["Gd", "3a", 0, 0, 0], ["Gd", "18f", 0.0695, 0.2582, 0.5568], ["Si", "3b", 0, 0, 0.5], ["Cl", "18f", 0.0379, 0.2323, 0.1714], ["Cl", "18f", 0.0732, 0.2467, 0.9456], ["Cl", "18f", 0.062, 0.2396, 0.3869]], "relaxed_in": "r²SCAN+rVV10", "starting_structure": "a guess, made by putting other elements into another crystal's structure, and relaxing or resizing it with learned potentials"}, "values": {"mean_charges_e": {"Cs": 0.9, "Gd": 1.94, "Si": -1.94, "Cl": -0.75}, "charges_of_unlike_sites_e": {"Gd1": 2.09, "Gd2": {"from": 1.89, "to": 1.96}}, "mean_basin_volumes_Å3": {"Cs": 38.0, "Gd": 17.1, "Si": 30.5, "Cl": 32.4}}, "ground_state": {"method": "r²SCAN+rVV10", "program": "our DFT code", "energy_above_hull_meV_per_atom": 12, "magnetic_order": "ferrimagnetic", "kind_of_order_is_decided_in_this_method": false}, "notes_on_the_results": {"notes": ["The remaining notes are on the crystal's structure and ground state.", "The magnetic order is undecided, since the lowest states are too close to rank with confidence.", "In its magnetic order, a distortion strains the crystal by up to 0.3% and shifts atoms by up to 0.05 Å, which is averaged out in the structure that is given.", "In r²SCAN+rVV10, a gap as narrow as this crystal's is often half the real one, or less."]}, "run_times": {"this_property": ["Our DFT code, r²SCAN+rVV10 single point with Bader charges (28 atoms, 128 k-points, spin-polarised): 4.2 min on 16 vCPUs (AMD EPYC)."]}}